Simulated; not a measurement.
{"formula": "VNi9In2", "space_group": "P4/mmm", "property": "magnetocrystalline anisotropy and orbital moments", "method": {"name": "r²SCAN with spin–orbit coupling, in the projected form, by second variation, summed by tetrahedra, without the spins' canting", "program": "dft", "known_error": "On 20 ferromagnetic metals in our tests, given their measured structures and orders, it had the measured easy direction for 16 and the anisotropy constant within a factor of two for 10, but another order can reverse its sign. r²SCAN has no unique form for spins that can tilt. On 60 random magnets with small cells, in the DFT code but with smearing, older PAW data and coarser k-meshes, the spin–orbit part in its multicollinear form, which we trust less, differed from the projected form's by a median of 21%, and had the other sign for 6."}, "notes": ["The anisotropy is for 0 K, and includes the dipolar energy. We haven't tested the orbital moments against measurements.", "An element's sites are numbered as they come in the structure."], "caution": "Some of these results are doubtful; see the notes after them.", "values": {"anisotropy_constant_MJ_per_m3": 0.031, "anisotropy_energy_meV_per_magnetic_atom": 0.0069, "easy_axis": "c", "direction_is_clear_of_the_k_point_error": false, "spin_magnetisation_T": 0.06, "orbital_moments_μB": {"spins along c": {"Ni1": 0.006, "Ni2": 0.019, "Ni3": 0.01, "Ni4": 0.003}, "spins along a": {"Ni1": 0.003, "Ni2": 0.018, "Ni3": 0.015, "Ni4": 0.003}}}, "structure": {"cell": {"a": 3.639, "c": 10.867}, "sites": [["V", "1a", 0, 0, 0], ["Ni", "1c", 0.5, 0.5, 0], ["Ni", "2e", 0, 0.5, 0.5], ["Ni", "2h", 0.5, 0.5, 0.3274], ["Ni", "4i", 0, 0.5, 0.1508], ["In", "2g", 0, 0, 0.3279]], "relaxed_in": "r²SCAN", "starting_structure": "a guess, made by putting other elements into another crystal's structure, and relaxing or resizing it with learned potentials"}, "ground_state": {"method": "r²SCAN", "program": "dft", "energy_above_hull_meV_per_atom": 27, "magnetic_order": "ferromagnetic", "kind_of_order_is_decided_in_this_method": false}, "notes_on_the_results": {"notes": ["Spin–orbit coupling is added to the collinear state by second variation. In r²SCAN the spin moments within atomic spheres are V −0.11, Ni1 0.10, Ni2 0.25, Ni3 0.15, Ni4 0.05 μB.", "The easy axis comes out as c. Spins at right angles to it, along a, cost 0.0069 meV per magnetic atom more, so K = 0.0305 MJ/m³, to within about 0.0235 from the k-points and how they are summed. K is too near its error, so which direction is easier isn't settled.", "In meV per magnetic atom, the energy along a less that along c is made of +0.0050 from spin–orbit coupling in second variation with smearing, +0.0021 from removing the smearing and −0.0003 from the dipolar fields between the atoms (without a sample's shape). Half the change in each element's spin–orbit energy is V +0.0000, Ni +0.0060, In +0.0002. That splits what two elements cause together equally between them, and would add up to the first part if second order were exact.", "Orbital moments are means over a site's atoms, projected on orthogonalised (Löwdin) atomic orbitals, in second variation, and positive where parallel to the atom's spin.", "The anisotropy field 2|K|/M would be 1.20 T and the hardness 3.06, but no field, magnetic hardness or energy product is given as a value, since K's sign isn't settled.", "The dipolar part is summed over the spin density of the run without spin–orbit coupling. It leaves out each atom's field on itself, taking an atom to be all the points that lie nearest to it.", "In its projected form, r²SCAN sees the spin density only along the direction that is being tested, so a tilt of the spins away from that direction has no exchange field. Symmetry lets the spins cant when they lie along some of these directions. The projected form leaves out the energy of that canting, which can exceed the whole anisotropy, and reverse its sign.", "The finest k-mesh has 2,304 points. The directions' energies are summed on it by tetrahedra, which have no smearing but converge more slowly with the k-mesh. The density, the spin and orbital moments and the elements' shares have a Gaussian smearing of 0.1 eV. The PAW data and the cutoff, of 528 eV, are the defaults of the DFT code.", "The remaining notes are on the crystal's structure and ground state.", "The magnetic order is undecided, since the lowest states are too close to rank with confidence. DFT often gives a metal weak moments that the real one lacks, so this one's may not be real."]}, "run_times": {"this_property": ["r²SCAN single point (12 atoms, 288 k-points, spin-polarised): 28 s on 4 vCPUs (Intel Xeon).", "NumPy and SciPy, dipolar sum over the spin density: 8 s on 4 vCPUs (Intel Xeon).", "r²SCAN single point with force-theorem magnetic anisotropy, continued from the converged state (12 atoms, 288 k-points, 2,304-point k-mesh for the non-self-consistent bands, spin-polarised): 4.3 min on 4 vCPUs (Intel Xeon).", "Together these used 20 vCPU-minutes."]}}